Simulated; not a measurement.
{"material": "Pnma GeS(001) on P2/c ScTaO₄(010)", "family": "junctions of semiconductors and insulators", "design": {"substrate": "ScTaO4", "film": "GeS", "fit": 1}, "method": "One abrupt interface between two stoichiometric slabs in vacuum, at 0 K, with the film strained to the substrate. Indices are on the axes of each space group's standard setting. Each crystal was relaxed beforehand in r²SCAN+rVV10 in VASP. The learned potential PET-MAD ranked its faces and endings, and with D3 chose the arrangement, and but for magnetic metals and some other magnets set the film's thinning and inner displacements and each slab's far face, which DFT holds as they are. r²SCAN+rVV10 in our DFT code (PAW, 480 eV, dipole correction) relaxed up to 6 Å on each side of the interface, and the same atoms of each slab alone, for up to three pairs of endings. The values are those of the pair with the highest work of separation less the cost of its two cuts, which is the potential's less what the bare slabs gain in DFT. Band edges are those of the unstrained bulk crystals in HSE06, plus any spin–orbit shift from r²SCAN in VASP, lined up by the atoms' potentials in each slab's middle, and followed to the interface along any field there.", "check_against_measurements": {"summary": "The valence offsets were compared with published measurements on 103 pairs, whatever face was measured, and the conduction offsets on 40, many of them derived from measured gaps. They were 0.91 and 0.93 eV off (root mean square). Half of the valence offsets were within 0.38 eV, but 19 missed by over 1 eV, and the worst by 3.9 eV. Sorted afterwards, those with a face that is said to be made neutral by a partly filled plane, or with a warning of a field, did no better than predicting no change, and those with a gap of over 6 eV were about 1.2 eV off. The work and the dipole are unchecked. About a fifth of the library was added after this comparison: most of its magnets, ordered alloys and semimetals, every crystal of over 24 atoms, and those with Pr, Nd or a noble gas.", "properties": {"valence offset": {"bar": "missed, with a mean error in a change of 0.92 eV, against a bar of 0.35 and 1.76 for predicting no change", "least_change_taken_as_resolved": "0.95 eV"}, "conduction offset": {"bar": "missed, with a mean error in a change of 0.70 eV, against a bar of 0.35 and 1.42 for predicting no change", "least_change_taken_as_resolved": "0.95 eV"}}}, "warnings": ["Nothing tests how far the two crystals would react in time, or whether this interface could be grown. Other faces, endings or oxygen contents can give very different values."], "substrate": {"formula": "ScTaO4", "space_group": "P2/c", "lattice_lengths_A": [4.803, 5.675, 5.108], "face": "(010)", "cells_in_the_ending": 1, "outer_planes_before_relaxing": "O₂, Sc at 0.4 Å, Ta at 1.2 Å, O₂ at 1.6 Å", "on_the_relaxed_bare_face": "each element's outermost atom lies at a depth of 0.0 Å for O, 0.6 Å for Sc and 1.1 Å for Ta", "hse06_gap_eV": 5.79, "r2scan_rvv10_gap_without_spin_orbit_coupling_eV": 4.66, "spin_orbit_coupling_included": true, "bare_ionisation_energy_eV": 8.11, "bare_electron_affinity_eV": 2.32}, "film": {"formula": "GeS", "space_group": "Pnma", "lattice_lengths_A": [10.519, 3.602, 4.409], "face": "(001)", "cells_in_the_ending": 1, "outer_planes_before_relaxing": "Ge, S₂ at 1.6 Å, Ge at 2.2 Å", "on_the_relaxed_bare_face": "each element's outermost atom lies at a depth of 0.0 Å for Ge and 1.2 Å for S", "note": "The lattice lengths are the unstrained crystal's, and the bare levels the strained film's.", "hse06_gap_eV": 1.69, "r2scan_rvv10_gap_without_spin_orbit_coupling_eV": 1.3, "spin_orbit_coupling_included": true, "bare_ionisation_energy_eV": 5.13, "bare_electron_affinity_eV": 3.44}, "fit": "2 cells of GeS(001) on 3 of ScTaO₄(010), with [010] along [10-1], in 73.6 Å² and 224 atoms; the film is strained by +1.6% and −4.5% in the plane and +1.4% along its normal", "values": {"valence_offset_eV": 2.82, "conduction_offset_eV": -1.28, "work_of_separation_J_per_m2": 0.39, "shortest_distance_across_A": 2.6, "interface_dipole_eV": -0.16, "alignment": "straddling (type I), with the lower conduction edge in GeS and the higher valence edge in GeS"}, "standard_errors": {}, "definitions": {"valence_offset_eV": "The film's valence edge less the substrate's.", "conduction_offset_eV": "The film's conduction edge less the substrate's.", "work_of_separation_J_per_m2": "The energy to part the interface into two relaxed slabs, with the film still strained.", "shortest_distance_across_A": "The shortest distance between an atom of the substrate and one of the film.", "interface_dipole_eV": "How far joining raises the film's levels against the substrate's, from where a common vacuum level puts them."}, "search": ["the learned potential PET-MAD, with D3's dispersion, relaxed 32 placings, and has a work of separation of 0.35 J/m² for this one", "ScTaO₄ ends, before relaxing and in one cell of its face, in O₂, Sc at 0.4 Å, Ta at 1.2 Å, O₂ at 1.6 Å", "GeS ends, before relaxing and in one cell of its face, in Ge, S₂ at 1.6 Å, Ge at 2.2 Å"], "other_endings": [], "bonding": "shortest distance across 2.60 Å (Ge–O, the film's atom first); contacts within 1.17 times their covalent radii and 0.7 Å of both atoms' shortest: Ge–Sc 2.7 per nm² at 2.93–3.00 Å", "structure": {"cell_A": [[4.933, 5.107, 0.0], [-9.477, 5.107, 0.0], [0.0, 0.0, 60.48]], "symbols": "O O Sc Ta O O O O Ta Sc O O O O Sc Ta O O O O Ta Sc O O O O Sc Ta O O O O Ta Sc O O O O Sc Ta O O O O Ta Sc O O O O Sc Ta O O O O Ta Sc O O O O Sc Ta O O O O Ta Sc O O O O Sc Ta O O O O Ta Sc O O O O Sc Ta O O O O Ta Sc O O O O Sc Ta O O O O Ta Sc O O O O Sc Ta O O O O Ta Sc O O O O Sc Ta O O O O Ta Sc O O O O Sc Ta O O O O Ta Sc O O Ge S S Ge Ge S S Ge Ge S S Ge Ge S S Ge Ge S S Ge Ge S S Ge Ge S S Ge Ge S S Ge Ge S S Ge Ge S S Ge Ge S S Ge Ge S S Ge Ge S S Ge Ge S S Ge Ge S S Ge Ge S S Ge Ge S S Ge Ge S S Ge Ge S S Ge Ge S S Ge", "substrate_atoms": 144, "positions_from_the_learned_potential_A": [[-3.38, 7.39, 7.35], [-1.11, 5.39, 7.35], [-4.71, 3.84, 7.96], [-2.25, 6.39, 8.44], [-8.17, 4.84, 8.97], [-1.13, 7.94, 8.97], [-1.2, 5.4, 10.12], [-3.28, 7.38, 10.12], [-7.11, 3.83, 10.58], [0.16, 6.38, 11.34], [-0.93, 8.13, 11.74], [-8.35, 4.64, 11.74], [-3.49, 7.18, 13.01], [-0.99, 5.59, 13.01], [-4.71, 3.83, 13.37], [-2.24, 6.38, 14.19], [-8.13, 4.78, 14.6], [-1.15, 7.99, 14.6], [-1.22, 5.43, 15.8], [-3.26, 7.33, 15.8], [-7.11, 3.83, 16.21], [0.16, 6.38, 17.03], [-0.93, 8.14, 17.39], [-8.35, 4.62, 17.39], [-3.49, 7.18, 18.69], [-0.99, 5.59, 18.69], [-4.71, 3.83, 19.05], [-2.24, 6.38, 19.87], [-8.13, 4.78, 20.28], [-1.15, 7.99, 20.28], [-1.22, 5.43, 21.48], [-3.26, 7.33, 21.48], [-7.11, 3.83, 21.88], [0.16, 6.38, 22.71], [-0.93, 8.14, 23.06], [-8.35, 4.62, 23.06], [-3.48, 7.19, 24.35], [-0.99, 5.57, 24.35], [-4.7, 3.83, 24.72], [-2.23, 6.39, 25.5], [-8.14, 4.81, 25.96], [-1.13, 7.96, 25.95], [-1.19, 5.4, 27.14], [-3.28, 7.39, 27.12], [-7.08, 3.82, 27.64], [0.17, 6.38, 28.2], [-1.02, 7.94, 28.75], [-8.2, 4.8, 28.75], [1.29, 2.29, 7.35], [-5.92, 5.39, 7.35], [-4.58, 8.94, 7.96], [-7.05, 6.39, 8.44], [1.44, 4.84, 8.97], [-5.93, 7.94, 8.97], [-6.01, 5.4, 10.12], [1.39, 2.27, 10.12], [2.5, 3.83, 10.58], [-4.64, 6.38, 11.34], [-5.73, 8.13, 11.74], [1.25, 4.64, 11.74], [1.19, 2.07, 13.01], [-5.8, 5.59, 13.01], [-4.58, 8.94, 13.37], [-7.04, 6.38, 14.19], [1.48, 4.78, 14.6], [-5.95, 7.99, 14.6], [-6.02, 5.43, 15.8], [1.41, 2.23, 15.8], [2.5, 3.83, 16.21], [-4.64, 6.38, 17.03], [-5.73, 8.14, 17.39], [1.25, 4.62, 17.39], [1.19, 2.07, 18.69], [-5.8, 5.59, 18.69], [-4.58, 8.94, 19.05], [-7.04, 6.38, 19.87], [1.48, 4.78, 20.28], [-5.95, 7.99, 20.28], [-6.02, 5.43, 21.48], [1.41, 2.23, 21.48], [2.5, 3.83, 21.88], [-4.64, 6.38, 22.71], [-5.73, 8.14, 23.06], [1.25, 4.62, 23.06], [1.19, 2.08, 24.34], [-5.8, 5.58, 24.34], [-4.57, 8.94, 24.72], [-7.05, 6.37, 25.49], [1.46, 4.81, 25.97], [-5.93, 7.95, 25.95], [-5.98, 5.38, 27.11], [1.38, 2.28, 27.09], [2.53, 3.81, 27.59], [-4.62, 6.37, 28.12], [-5.82, 7.93, 28.71], [1.4, 4.79, 28.78], [-3.51, 2.29, 7.35], [3.69, 5.39, 7.35], [0.09, 3.84, 7.96], [2.55, 6.39, 8.44], [-3.36, 4.84, 8.97], [-1.26, 2.83, 8.97], [3.6, 5.4, 10.12], [-3.41, 2.27, 10.12], [-2.3, 3.83, 10.58], [0.03, 1.28, 11.34], [-1.06, 3.02, 11.74], [-3.55, 4.64, 11.74], [-3.62, 2.07, 13.01], [3.81, 5.59, 13.01], [0.1, 3.83, 13.37], [-2.37, 1.28, 14.19], [-3.33, 4.78, 14.6], [-1.28, 2.88, 14.6], [3.59, 5.43, 15.8], [-3.39, 2.23, 15.8], [-2.3, 3.83, 16.21], [0.03, 1.28, 17.03], [-1.06, 3.04, 17.39], [-3.55, 4.62, 17.39], [-3.62, 2.07, 18.69], [3.81, 5.59, 18.69], [0.1, 3.83, 19.05], [-2.37, 1.28, 19.87], [-3.33, 4.78, 20.28], [-1.28, 2.88, 20.28], [3.59, 5.43, 21.48], [-3.39, 2.23, 21.48], [-2.3, 3.83, 21.88], [0.03, 1.28, 22.71], [-1.06, 3.04, 23.06], [-3.55, 4.62, 23.06], [-3.62, 2.08, 24.35], [3.8, 5.58, 24.35], [0.1, 3.83, 24.73], [-2.37, 1.28, 25.5], [-3.35, 4.83, 25.97], [-1.3, 2.86, 25.95], [3.62, 5.37, 27.09], [-3.44, 2.27, 27.14], [-2.33, 3.85, 27.63], [0.05, 1.25, 28.16], [-1.18, 2.86, 28.71], [-3.45, 4.83, 28.75], [-2.53, 6.81, 53.13], [-0.59, 7.39, 51.85], [-6.45, 5.73, 51.84], [1.11, 5.66, 51.31], [-4.94, 6.78, 50.24], [-0.37, 4.6, 49.72], [2.92, 3.39, 49.62], [-2.05, 6.26, 49.0], [1.45, 2.34, 48.03], [-0.58, 7.29, 47.4], [-6.38, 5.8, 47.29], [1.03, 5.59, 46.71], [-4.94, 6.86, 45.68], [-0.41, 4.52, 45.11], [2.9, 3.45, 45.05], [-2.05, 6.22, 44.48], [1.45, 2.38, 43.44], [-0.6, 7.29, 42.87], [-6.38, 5.8, 42.81], [1.03, 5.59, 42.24], [-4.94, 6.86, 41.21], [-0.41, 4.52, 40.63], [2.9, 3.45, 40.57], [-2.05, 6.22, 40.0], [1.45, 2.38, 38.97], [-0.6, 7.29, 38.4], [-6.38, 5.8, 38.34], [1.03, 5.59, 37.77], [-4.94, 6.86, 36.74], [-0.41, 4.5, 36.16], [2.92, 3.44, 36.12], [-2.06, 6.18, 35.4], [1.45, 2.42, 34.49], [-0.59, 7.22, 33.79], [-6.32, 5.86, 33.78], [1.05, 5.49, 33.23], [-4.9, 6.93, 32.18], [-0.44, 4.44, 31.57], [2.88, 3.57, 31.76], [1.01, 2.9, 30.48], [-4.99, 4.26, 53.13], [-3.06, 4.83, 51.85], [-3.98, 8.28, 51.84], [-1.35, 3.1, 51.31], [-7.4, 4.22, 50.24], [-2.83, 2.05, 49.72], [0.45, 0.83, 49.62], [-4.52, 3.71, 49.0], [3.92, 4.89, 48.03], [-3.04, 4.74, 47.4], [-3.92, 8.35, 47.29], [-1.44, 3.03, 46.71], [-7.41, 4.31, 45.68], [-2.88, 1.96, 45.11], [0.43, 0.9, 45.05], [-4.52, 3.66, 44.48], [3.92, 4.94, 43.44], [-3.07, 4.73, 42.87], [-3.92, 8.35, 42.81], [-1.44, 3.03, 42.24], [-7.41, 4.31, 41.21], [-2.88, 1.96, 40.63], [0.43, 0.9, 40.57], [-4.52, 3.66, 40.0], [3.92, 4.94, 38.97], [-3.07, 4.73, 38.4], [-3.92, 8.35, 38.34], [-1.44, 3.03, 37.77], [-7.41, 4.31, 36.74], [-2.88, 1.95, 36.16], [0.45, 0.89, 36.06], [-4.53, 3.62, 35.4], [3.91, 4.94, 34.48], [-3.08, 4.7, 33.79], [-3.87, 8.36, 33.79], [-1.46, 2.99, 33.21], [-7.39, 4.4, 32.17], [-2.93, 1.85, 31.58], [0.4, 0.99, 32.01], [3.56, 5.48, 30.55]], "relaxed_positions_A": [[-3.38, 7.39, 7.35], [-1.11, 5.39, 7.35], [-4.71, 3.84, 7.96], [-2.25, 6.39, 8.44], [-8.17, 4.84, 8.97], [-1.13, 7.94, 8.97], [-1.2, 5.4, 10.12], [-3.28, 7.38, 10.12], [-7.11, 3.83, 10.58], [0.16, 6.38, 11.34], [-0.93, 8.13, 11.74], [-8.35, 4.64, 11.74], [-3.49, 7.18, 13.01], [-0.99, 5.59, 13.01], [-4.71, 3.83, 13.37], [-2.24, 6.38, 14.19], [-8.13, 4.78, 14.6], [-1.15, 7.99, 14.6], [-1.22, 5.43, 15.8], [-3.26, 7.33, 15.8], [-7.11, 3.83, 16.21], [0.16, 6.38, 17.03], [-0.93, 8.14, 17.39], [-8.35, 4.62, 17.39], [-3.49, 7.18, 18.69], [-0.99, 5.59, 18.69], [-4.71, 3.83, 19.05], [-2.24, 6.38, 19.87], [-8.13, 4.78, 20.28], [-1.15, 7.99, 20.28], [-1.22, 5.43, 21.48], [-3.26, 7.33, 21.48], [-7.11, 3.83, 21.88], [0.16, 6.38, 22.71], [-0.93, 8.14, 23.06], [-8.35, 4.62, 23.06], [-3.48, 7.18, 24.36], [-0.99, 5.58, 24.36], [-4.7, 3.83, 24.73], [-2.23, 6.39, 25.52], [-8.14, 4.81, 25.96], [-1.14, 7.97, 25.94], [-1.18, 5.41, 27.15], [-3.28, 7.37, 27.13], [-7.08, 3.81, 27.64], [0.17, 6.38, 28.25], [-1.02, 7.95, 28.75], [-8.2, 4.79, 28.74], [1.29, 2.29, 7.35], [-5.92, 5.39, 7.35], [-4.58, 8.94, 7.96], [-7.05, 6.39, 8.44], [1.44, 4.84, 8.97], [-5.93, 7.94, 8.97], [-6.01, 5.4, 10.12], [1.39, 2.27, 10.12], [2.5, 3.83, 10.58], [-4.64, 6.38, 11.34], [-5.73, 8.13, 11.74], [1.25, 4.64, 11.74], [1.19, 2.07, 13.01], [-5.8, 5.59, 13.01], [-4.58, 8.94, 13.37], [-7.04, 6.38, 14.19], [1.48, 4.78, 14.6], [-5.95, 7.99, 14.6], [-6.02, 5.43, 15.8], [1.41, 2.23, 15.8], [2.5, 3.83, 16.21], [-4.64, 6.38, 17.03], [-5.73, 8.14, 17.39], [1.25, 4.62, 17.39], [1.19, 2.07, 18.69], [-5.8, 5.59, 18.69], [-4.58, 8.94, 19.05], [-7.04, 6.38, 19.87], [1.48, 4.78, 20.28], [-5.95, 7.99, 20.28], [-6.02, 5.43, 21.48], [1.41, 2.23, 21.48], [2.5, 3.83, 21.88], [-4.64, 6.38, 22.71], [-5.73, 8.14, 23.06], [1.25, 4.62, 23.06], [1.19, 2.07, 24.34], [-5.79, 5.58, 24.34], [-4.57, 8.94, 24.73], [-7.05, 6.37, 25.51], [1.47, 4.79, 25.96], [-5.93, 7.95, 25.94], [-5.98, 5.38, 27.12], [1.4, 2.27, 27.1], [2.54, 3.8, 27.6], [-4.61, 6.35, 28.16], [-5.81, 7.93, 28.71], [1.4, 4.78, 28.77], [-3.51, 2.29, 7.35], [3.69, 5.39, 7.35], [0.09, 3.84, 7.96], [2.55, 6.39, 8.44], [-3.36, 4.84, 8.97], [-1.26, 2.83, 8.97], [3.6, 5.4, 10.12], [-3.41, 2.27, 10.12], [-2.3, 3.83, 10.58], [0.03, 1.28, 11.34], [-1.06, 3.02, 11.74], [-3.55, 4.64, 11.74], [-3.62, 2.07, 13.01], [3.81, 5.59, 13.01], [0.1, 3.83, 13.37], [-2.37, 1.28, 14.19], [-3.33, 4.78, 14.6], [-1.28, 2.88, 14.6], [3.59, 5.43, 15.8], [-3.39, 2.23, 15.8], [-2.3, 3.83, 16.21], [0.03, 1.28, 17.03], [-1.06, 3.04, 17.39], [-3.55, 4.62, 17.39], [-3.62, 2.07, 18.69], [3.81, 5.59, 18.69], [0.1, 3.83, 19.05], [-2.37, 1.28, 19.87], [-3.33, 4.78, 20.28], [-1.28, 2.88, 20.28], [3.59, 5.43, 21.48], [-3.39, 2.23, 21.48], [-2.3, 3.83, 21.88], [0.03, 1.28, 22.71], [-1.06, 3.04, 23.06], [-3.55, 4.62, 23.06], [-3.62, 2.08, 24.35], [3.8, 5.58, 24.35], [0.1, 3.82, 24.74], [-2.38, 1.27, 25.52], [-3.34, 4.81, 25.96], [-1.29, 2.86, 25.94], [3.63, 5.37, 27.09], [-3.43, 2.25, 27.15], [-2.32, 3.84, 27.63], [0.06, 1.24, 28.17], [-1.17, 2.85, 28.69], [-3.44, 4.8, 28.75], [-2.54, 6.83, 53.11], [-0.61, 7.4, 51.83], [-6.46, 5.74, 51.82], [1.1, 5.67, 51.28], [-4.95, 6.79, 50.22], [-0.38, 4.62, 49.7], [2.9, 3.4, 49.6], [-2.07, 6.28, 48.98], [1.43, 2.35, 48.0], [-0.6, 7.31, 47.38], [-6.4, 5.81, 47.26], [1.01, 5.6, 46.69], [-4.96, 6.88, 45.66], [-0.43, 4.53, 45.08], [2.88, 3.47, 45.02], [-2.07, 6.23, 44.45], [1.44, 2.4, 43.42], [-0.62, 7.3, 42.85], [-6.4, 5.81, 42.79], [1.01, 5.6, 42.22], [-4.96, 6.88, 41.19], [-0.43, 4.53, 40.61], [2.88, 3.47, 40.55], [-2.07, 6.23, 39.98], [1.44, 2.4, 38.95], [-0.62, 7.3, 38.38], [-6.4, 5.81, 38.32], [1.01, 5.6, 37.75], [-4.96, 6.88, 36.72], [-0.44, 4.53, 36.14], [2.89, 3.45, 36.1], [-2.06, 6.2, 35.38], [1.41, 2.44, 34.49], [-0.61, 7.25, 33.76], [-6.33, 5.87, 33.79], [0.99, 5.53, 33.15], [-4.92, 6.96, 32.19], [-0.49, 4.48, 31.47], [2.83, 3.61, 31.8], [0.98, 2.89, 30.51], [-5.01, 4.28, 53.11], [-3.08, 4.85, 51.83], [-4.0, 8.3, 51.82], [-1.37, 3.12, 51.28], [-7.42, 4.24, 50.22], [-2.85, 2.07, 49.7], [0.43, 0.85, 49.6], [-4.54, 3.72, 48.98], [3.9, 4.91, 48.0], [-3.06, 4.76, 47.38], [-3.93, 8.37, 47.26], [-1.45, 3.05, 46.69], [-7.42, 4.33, 45.66], [-2.9, 1.98, 45.08], [0.42, 0.92, 45.02], [-4.53, 3.68, 44.45], [3.9, 4.95, 43.42], [-3.09, 4.75, 42.85], [-3.93, 8.37, 42.79], [-1.45, 3.05, 42.22], [-7.42, 4.33, 41.19], [-2.9, 1.98, 40.61], [0.42, 0.92, 40.55], [-4.53, 3.68, 39.98], [3.9, 4.95, 38.95], [-3.09, 4.75, 38.38], [-3.93, 8.37, 38.32], [-1.45, 3.05, 37.75], [-7.42, 4.33, 36.72], [-2.9, 1.98, 36.13], [0.43, 0.9, 36.05], [-4.54, 3.63, 35.37], [3.88, 4.96, 34.48], [-3.1, 4.73, 33.75], [-3.88, 8.38, 33.79], [-1.52, 3.03, 33.12], [-7.42, 4.44, 32.18], [-3.0, 1.89, 31.47], [0.34, 1.05, 32.09], [3.55, 5.5, 30.58]], "largest_force_eV_per_A": 0.068}, "run_times": ["structure search with the learned potential PET-MAD and D3 (224 atoms): 581 s on 16 vCPUs (AMD EPYC).", "r²SCAN+rVV10 potentials and edges of a bulk crystal in our DFT code, 2 runs (8 to 12 atoms): 5 to 6 s each on 16 vCPUs (AMD EPYC, Intel Xeon).", "HSE06 band edges of a bulk crystal in our DFT code, 2 runs (8 to 12 atoms): 6 to 11 s each on 16 vCPUs (AMD EPYC).", "r²SCAN+rVV10 relaxation of a slab in our DFT code, 3 runs (80 to 224 atoms): 53 to 925 s each on 16 vCPUs (AMD EPYC).", "r²SCAN+rVV10 single point of a slab in our DFT code, 3 runs (80 to 224 atoms): 42 to 251 s each on 16 vCPUs (AMD EPYC)."]}